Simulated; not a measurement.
{"formula": "Sr2GdPaO6", "space_group": "Fm-3m", "property": "effective masses", "method": {"name": "r²SCAN without spin–orbit coupling or phonons, as the bare bands' conductivity masses, averaged over each edge's carriers at 300 K", "program": "The DFT code and BoltzTraP2 26.3.1", "known_error": "We have no test on magnets or on f bands, whose masses depend strongly on the functional."}, "notes": ["The distance to the next band is the least at one k-point, among the states within 0.1 eV of the edge.", "The masses are averaged over magnetic domains.", "The moments are held in their order, which a real crystal may have lost at 300 K. Another order, even of nearly the same energy, can halve or double a heavy mass.", "In reality an actinide's 5f bands are much changed by spin–orbit coupling and by correlation, which are left out, so the figures for any edge that is made of them are only a rough guide.", "The remaining notes are on the crystal's structure and ground state.", "Few compounds of Pa have been made, so a missing competing phase is likelier than usual.", "The gap in r²SCAN is typically 20 to 30% too narrow, by our tests.", "With spin–orbit coupling a gap in r²SCAN is usually too narrow, so it needn't be nearer the real one than the gap without.", "r²SCAN can choose the wrong magnetic order, or give one to a crystal that really has none."], "caution": "The crystal's structure or ground state is in some doubt; see the notes after the results.", "values": {"electron_mass_mₑ": 0.66, "electron_density_of_states_mass_mₑ": 0.56, "effective_density_of_conduction_states_at_300_K_per_cm3": 1.1e+19, "distance_to_the_next_conduction_band_of_its_spin_eV": 0.09, "hole_mass_mₑ": 1.0, "hole_density_of_states_mass_mₑ": 5.2, "effective_density_of_valence_states_at_300_K_per_cm3": 3e+20, "distance_to_the_next_valence_band_of_its_spin_eV": 0.0}, "structure": {"cell": {"a": 8.777}, "sites": [["Sr", "8c", 0.25, 0.25, 0.25], ["Gd", "4a", 0, 0, 0], ["Pa", "4b", 0.5, 0.5, 0.5], ["O", "24e", 0.2548, 0, 0]], "relaxed_in": "r²SCAN", "starting_structure": "a guess, made by putting other elements into a known structure and scaling its cell"}, "ground_state": {"method": "r²SCAN", "program": "dft", "energy_above_hull_meV_per_atom": 157, "magnetic_order": "antiferromagnetic", "kind_of_order_is_decided_in_this_method": false}, "notes_on_the_results": {"notes": ["Two bands of one spin meet at the valence top, to within 5 meV.", "The magnetic cell is twice as large as the crystal's primitive cell. That folds the bands, so the next band can be the same one, brought from another wavevector.", "The remaining notes are on the crystal's structure and ground state.", "The magnetic order is undecided, since the lowest states are too close to rank with confidence.", "The gap depends on the order: in r²SCAN and on the same k-points, another state, with a net moment of 7.0 μB per formula unit, has a gap that is 0.07 eV narrower."]}, "run_times": {"this_property": ["r²SCAN single point with band energies, 7 runs (20 atoms, 108 k-points, spin-polarised): from 13 s (bands at 1 k-point) to 76 s (bands at 320 k-points) on 16 vCPUs (Intel Xeon), summing to 5.0 min.", "BoltzTraP2, band interpolation and Boltzmann transport (20 atoms, 18 bands, 640 irreducible k-points): 17 s on 4 vCPUs (AMD EPYC).", "Together these used 81 vCPU-minutes."]}}